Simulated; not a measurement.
{"property": "segregation of a dopant, solute or vacancy to a planar fault", "host": "Al3Sc", "host_structure": "L1₂", "fault": "antiphase boundary on (1 1 1), with a shift of 1/2[1 -1 0]", "guest": "Al on a site of Sc", "series": ["Guests on sites of Sc at the antiphase boundary on (1 1 1), with a shift of 1/2[1 -1 0] in L1₂ Al3Sc"], "definition": "A segregation energy is that of the cell with the guest at a site, less that with it at the reference, 10.6 Å from the fault's middle. A negative one means that the fault binds the guest.", "method": "r²SCAN in VASP 6.6.1, with plane waves and PAW, in a fixed periodic cell of 120 sites, in which the faults lie 24 Å apart and the guest 10.0 Å from its images. The learned potential PET-MAD, which knows no charge, relaxed 15 starts, with the guest or its neighbours pushed off each site. r²SCAN relaxed every atom, from each ideal site, with no shake to break a start's symmetry. It took the PAW files Sc_sv and Al, and our own optimiser moved the atoms. Any Bader charges are critic2's, on VASP's grid, and any moments are within the PAW spheres. The plane waves had a cutoff of 350 eV, with Gaussian smearing of 0.2 eV, and energies are taken to zero width. It was relaxed on 3×3×1 k-points, and its energy is on 7×7×2. Each final structure was run with and without spin, on the coarser mesh, and the lower state kept. PBEsol and RPBE repeated the main sites as single points on r²SCAN's structures, at 350 and 350 eV. The structures were scaled by 0.997 for PBEsol and 1.012 for RPBE, which brings the pure host to that functional's own volume. There is no spin–orbit coupling, and no vibration or temperature. Neighbours are listed out to 3.52 Å, or to 1.22 times the nearest one's distance if that is more. The clean fault's and the perfect crystal's values are from smaller cells, with their own meshes and cutoffs.", "known_errors": "These segregation energies haven't been checked against measurements. Wider or longer cells, or denser k-meshes, moved the energies of ten substitutional solutes in nonmagnetic elemental metals by 0.005 eV (5%) on average, and at most by 0.02. Larger cells weren't tried in compounds. A search with three times the starts and no symmetry changed one of 13 cases drawn at random, none of them an interstitial, by over 0.01 eV. That was Ni in TiN, by 0.06, which can leave its site in several directions. A metal's expansion is an estimate, corrected by the finer mesh's stress and a guessed stiffness, and can differ by 0.05 Å from its relaxed structure's. Any checks and tests that are quoted were made in another program, our DFT code, on like cells. On six nonmagnetic solutes in metals, the two programs' segregation energies differed on average by 0.005 eV (6%) in r²SCAN, and 0.006 (9%) in PBEsol and RPBE.", "doubts": ["Some of these results are doubtful; see the notes after them."], "segregation_energy_on_the_site_nearest_the_fault's_middle_eV": {"r2SCAN": -0.821, "PBEsol": -0.735, "RPBE": -0.65}, "agreement": "The methods agree on the sign. They span 0.171, or 23% of their mean size.", "sites": [{"height_ang": -1.25, "segregation_energy_eV": {"r2SCAN": -0.821, "PBEsol": -0.735, "RPBE": -0.65}, "r2SCAN": {"without_the_guest": {"neighbours_ang": "1 Al at 2.818, 2 Al at 2.831, 4 Al at 2.893, 2 Al at 2.900, 2 Al at 3.034, 1 Sc at 3.127"}, "neighbours_ang": "3 Al at 2.825, 2 Al at 2.856, 4 Al at 2.886, 2 Al at 2.901, 1 Sc at 2.929", "move_off_the_site_ang": 0.19, "bader_charge_e": 0.1, "segregation_on_the_coarser_mesh_eV": -0.843}}, {"height_ang": -3.52, "segregation_energy_eV": {"r2SCAN": -0.166, "PBEsol": -0.17, "RPBE": -0.143}, "r2SCAN": {"without_the_guest": {"neighbours_ang": "6 Al at 2.889, 3 Al at 2.907, 1 Al at 2.929, 2 Al at 2.984"}, "neighbours_ang": "1 Al at 2.810, 2 Al at 2.837, 4 Al at 2.855, 2 Al at 2.882, 3 Al at 2.930", "move_off_the_site_ang": 0.11, "bader_charge_e": 0.2, "segregation_on_the_coarser_mesh_eV": -0.165}}, {"height_ang": -5.89, "segregation_energy_eV": {"r2SCAN": -0.034}, "r2SCAN": {"without_the_guest": {"neighbours_ang": "1 Al at 2.879, 8 Al at 2.889, 3 Al at 2.902"}, "neighbours_ang": "1 Al at 2.802, 2 Al at 2.817, 4 Al at 2.837, 2 Al at 2.844, 3 Al at 2.873", "move_off_the_site_ang": 0.04, "bader_charge_e": 0.2, "segregation_on_the_coarser_mesh_eV": 0.003}}, {"height_ang": -8.27, "segregation_energy_eV": {"r2SCAN": -0.049}, "r2SCAN": {"without_the_guest": {"neighbours_ang": "3 Al at 2.883, 6 Al at 2.889, 3 Al at 2.899"}, "neighbours_ang": "5 Al at 2.837, 6 Al at 2.843, 1 Al at 2.847", "move_off_the_site_ang": 0.02, "bader_charge_e": 0.2, "segregation_on_the_coarser_mesh_eV": -0.023}}, {"height_ang": -10.63, "role": "the reference", "stands_at_eV": 0.0, "r2SCAN": {"without_the_guest": {"neighbours_ang": "10 Al at 2.890, 2 Al at 2.895"}, "neighbours_ang": "6 Al at 2.840, 6 Al at 2.845", "move_off_the_site_ang": 0.0, "bader_charge_e": 0.2}}], "change_in_the_fault's_energy_for_each_percent_of_those_sites_mJ_per_m2": {"about": "It's an estimate for dilute guests spread at random, with no segregation. One part sums the energies on the 6 atomic planes of Sc nearest the fault, and is uncertain by about 1.6, from the reference alone. The other is from the fault's own stress, as each per cent changes the lattice by −0.006%, taken as alike along all axes.", "r2SCAN": -11.3, "its_parts": {"from_the_sites": -11.3, "from_the_lattice": 0.0}}, "relaxation_volume_at_the_reference_from_the_cell's_pressure_r2SCAN_ang3": -1.2, "clean_fault_r2SCAN": {"energy_mJ_per_m2": 604, "expansion_along_the_normal_ang": 0.19, "volume_for_each_site_ang3": 17.21}, "perfect_crystal_r2SCAN": {"space_group": "Pm-3m (221)", "unstrained_cell_to_which_the_indices_refer": {"a_ang": 4.086, "b_ang": 4.086, "c_ang": 4.086, "alpha": 90.0, "beta": 90.0, "gamma": 90.0}, "bulk_modulus_at_fixed_shape_and_sites_GPa": 94}, "structures_r2SCAN": {"about": "The atoms are those nearest the guest, in Å from it, with z along the fault's normal.", "cell_ang": [[8.668, -5.004, 0.0], [0.0, 10.009, 0.0], [-1.323, -0.764, 23.809]], "at_a_height_of_-1.25_ang": ["Al 0.000 0.000 0.000", "Al 2.824 -0.036 0.011", "Al 1.380 2.464 0.011", "Al 1.353 0.781 -2.355", "Al 1.372 -2.505 -0.020", "Al -1.483 2.440 -0.020", "Al -1.479 -2.477 -0.016", "Al -2.885 -0.043 -0.016", "Al -1.491 0.762 -2.353", "Al -0.086 -1.672 -2.353", "Al 1.490 -0.844 2.342", "Al 0.014 1.713 2.342", "Sc -1.373 -0.793 2.463", "Al 0.050 -3.319 2.362", "Al -2.850 1.703 2.362", "Al 2.927 1.690 2.351", "Sc 2.849 -1.735 -2.442", "Sc -0.078 3.335 -2.442", "Sc -3.011 -1.739 -2.469", "Al -2.849 -3.301 2.305", "Al -4.283 -0.817 2.305", "Al 4.274 2.468 -0.039", "Al 4.231 0.780 -2.437", "Al 2.791 3.274 -2.437", "Al 4.299 -2.535 0.019", "Al -0.046 4.990 0.019", "Al 2.933 -3.332 2.310", "Al -1.420 4.206 2.310", "Al -2.950 3.275 -2.439", "Al 1.361 -4.193 -2.439"], "at_the_reference": ["Al 0.000 0.000 0.000", "Al 1.418 2.458 0.001", "Al 2.838 -0.001 0.001", "Al 1.419 -2.461 0.002", "Al -1.421 2.460 0.002", "Al -1.420 -2.461 -0.001", "Al -2.842 0.001 -0.001", "Al -1.422 -0.821 2.322", "Al 1.422 0.821 -2.322", "Al -0.001 -1.644 -2.321", "Al -1.425 0.821 -2.321", "Al 1.418 -0.821 2.326", "Al -0.002 1.639 2.326", "Sc 2.914 1.683 2.362", "Sc -0.003 -3.369 2.361", "Sc -2.919 1.682 2.361", "Sc 2.915 -1.684 -2.369", "Sc -0.001 3.366 -2.369", "Sc -2.919 -1.685 -2.369", "Al 4.325 0.823 -2.359", "Al 2.875 3.333 -2.359", "Al 1.448 -4.159 -2.359", "Al -2.878 3.334 -2.359", "Al -1.453 0.839 4.709", "Al 0.000 -1.678 4.709", "Al 4.331 2.501 0.001", "Al -1.456 4.159 2.366", "Al 2.874 -3.341 2.366", "Al -0.001 -5.003 0.000", "Al -4.334 2.500 0.000"]}, "notes_on_the_results": {"doubts": ["The two farthest sites differ by 0.049 eV, or 6% of the largest energy near the fault, so the reference is that uncertain."]}, "run_times": ["r²SCAN relaxation of the perfect crystal, in VASP (4 atoms): 449 s on 16 vCPUs (AMD EPYC).", "a search of a boundary's structures on the learned potential PET-MAD (40 atoms): 44 s on 16 vCPUs (AMD EPYC).", "r²SCAN relaxation of a fault, with single points of it and of the perfect crystal, in VASP (40 atoms): 6,712 s on 32 vCPUs (AMD EPYC).", "a search of a guest's sites and forms on the learned potential PET-MAD (120 atoms): 44 s on 16 vCPUs (AMD EPYC).", "r²SCAN runs of the wide cell without a guest, in VASP, 2 runs (120 atoms): 4,908 to 8,049 s each on 32 vCPUs (AMD EPYC).", "r²SCAN relaxation and single point of a guest at one site, in VASP, 5 runs (120 atoms): 5,017 to 6,644 s each on 32 vCPUs (AMD EPYC).", "PBEsol search for the perfect crystal's volume, in VASP (4 atoms): 79 s on 16 vCPUs (AMD EPYC).", "PBEsol single points on r²SCAN's structures, in VASP, 3 runs (120 atoms): 1,640 to 3,926 s each on 32 vCPUs (AMD EPYC, Intel Xeon).", "RPBE search for the perfect crystal's volume, in VASP (4 atoms): 104 s on 16 vCPUs (AMD EPYC).", "RPBE single points on r²SCAN's structures, in VASP, 3 runs (120 atoms): 2,736 to 3,300 s each on 32 vCPUs (AMD EPYC)."]}